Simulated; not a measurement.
{"formula": "Sr8P5Se", "space_group": "I-4", "property": "orbital make-up of the electronic states", "method": {"name": "r²SCAN+rVV10, with Löwdin's projections of the states", "program": "our DFT code", "known_error": "In our tests on 61 crystals, our DFT code and VASP agreed within 0.05 eV on a centre and 1 point on a share nine times in ten, but another choice of orbitals often changes a share by 10 to 60% of itself, and typically moves a centre by 0.1 eV, or by 0.3 for an early metal's d and 0.7 for a metal's p."}, "notes": ["Our DFT code projects the states on free atoms' orbitals, made orthogonal by Löwdin's method, and our own script averages over energy, so counts and shares are approximate.", "A shell's centre is the mean energy of the middle 80% of its filled states, over all its element's atoms, and its marks are the means around their 10% and 90% points. Its count includes its share of the bonds, so a formally empty shell has one too.", "Energies are from the Fermi level, and states are counted down to −17 eV. A shell may have gaps between its marks, so its centre is a mean and needn't be a level. Weight in a distant band can pull a mark far out, and the centre too.", "Densities of states are of both spins, and are converged to about 5%, except beside narrow peaks and in dips. Those at the Fermi level are averaged over about 0.1 eV, so beside a steep edge they take in its tail.", "The rest of the states lies in shells that aren't named, such as most elements' outer s, or in no orbital, as between the atoms. Most metals' empty p shells aren't projected on, so their neighbours' counts and shares take in part of that weight.", "The empty d shell of Sr is projected on for the shares, and not for the counts.", "The d shell of Sr is wide enough to take in part of the neighbours' states, so its weight at the Fermi level can be too high.", "These states are calculated without spin–orbit coupling, which would split Se 4p."], "values": {"filled_shells": {"P 3p": {"electrons_per_atom": 4.9, "centre_eV": -0.82, "lower_mark_eV": -1.8, "upper_mark_eV": -0.2}, "Se 4p": {"electrons_per_atom": 5.4, "centre_eV": -2.51, "lower_mark_eV": -2.8, "upper_mark_eV": -1.2}}, "states_at_the_fermi_level_per_eV_per_atom": 0.59, "mean_states_per_eV_per_atom_in_ranges_from_the_fermi_level": {"−1.5 to 0 eV": 1.15, "−0.3 to 0 eV": 1.12, "0 to 0.3 eV": 0.24, "0 to 1.5 eV": 0.049}, "shares_at_the_fermi_level_percent": {"P 3p": 76, "Sr 4d": 20, "Se 4p": 1, "the rest": 3}, "states_at_the_fermi_level_per_eV_per_atom_of_its_element": {"Sr 4d": 0.2, "P 3p": 1.26, "Se 4p": 0.1}}, "structure": {"cell": {"a": 9.247, "c": 9.216}, "sites": [["Sr", "8g", 0.069, 0.3165, 0.9396], ["Sr", "8g", 0.07, 0.1767, 0.307], ["P", "2a", 0, 0, 0], ["P", "8g", 0.1277, 0.2496, 0.6231], ["Se", "2c", 0, 0.5, 0.25]], "relaxed_in": "r²SCAN+rVV10", "starting_structure": "a guess, made by putting other elements into another crystal's structure, and relaxing or resizing it with learned potentials"}, "ground_state": {"method": "r²SCAN+rVV10", "program": "our DFT code", "energy_above_hull_meV_per_atom": 9, "magnetic_order": "none"}, "notes_on_the_results": {"notes": ["Within 1.5 eV of the Fermi level the density of states, per eV and atom and averaged over about 0.1 eV, is highest (1.52) at −0.60 eV. It stays above half of that from −1.33 to −0.03 eV. Within 1.5 eV of the Fermi level it is lowest (0.000) at +1.35 eV.", "The remaining notes are on the crystal's structure and ground state.", "The ground state's Fermi level lies about 0.3 eV below a gap of about 2.0 eV, with 1 hole between them for every 14 atoms."]}, "run_times": {"this_property": ["Our DFT code, r²SCAN+rVV10 single point with density of states, 2 runs (14 atoms, 6×6×6 k-mesh, 10×10×10 k-mesh for the density of states): 74 to 86 s each on 16 vCPUs (AMD EPYC).", "Of these, the runs added for the analysis of the shells (methods run: r²SCAN+rVV10) used 23 vCPU-minutes.", "Of these, the runs added for the analysis of the Fermi level (methods run: r²SCAN+rVV10) used 20 vCPU-minutes.", "A calculation may also rest on runs that weren't added for it."]}}